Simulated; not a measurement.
{"material": "P-6m2 ZrTe(10-11) on R-3c Ga₂O₃(10-11)", "family": "metals on semiconductors and insulators", "design": {"substrate": "Ga2O3 R-3c", "film": "ZrTe", "fit": 1}, "method": "One abrupt interface between two stoichiometric slabs in vacuum, at 0 K, with the film strained to the substrate. Indices are on the axes of each space group's standard setting. Each crystal was relaxed beforehand in r²SCAN+rVV10 in VASP. The learned potential PET-MAD ranked its faces and endings, and with D3 chose the arrangement, and but for magnetic metals and some other magnets set the film's thinning and inner displacements and each slab's far face, which DFT holds as they are. r²SCAN+rVV10 in our DFT code (PAW, 480 eV, dipole correction) relaxed up to 6 Å on each side of the interface, and the same atoms of each slab alone, for up to three pairs of endings. The values are those of the pair with the highest work of separation less the cost of its two cuts, which is the potential's less what the bare slabs gain in DFT. Band edges are those of the unstrained bulk crystals in HSE06, plus any spin–orbit shift from r²SCAN in VASP, lined up by the atoms' potentials in each slab's middle, and followed to the interface along any field there.", "check_against_measurements": {"summary": "The barriers were compared with published measurements on 249 pairs, whatever face was measured and with a pair's two barriers related by its measured gap, and were 0.45 eV off for electrons and 0.53 for holes (root mean square), with the largest misses on wide gaps. Their differences between two substrates under one metal beat predicting none, though for electrons only narrowly without the gaps of over 5 eV, but those between two metals on one substrate didn't: they were 0.44 eV off against 0.38, though 70% of those measured at 0.2 eV or more had the right sign. The works were compared with those of 62 pairs, mostly from liquid drops on ceramics or glass and then raised by 28% (the median by which the solid metals' calculated surface energies exceed their liquids' measured surface tensions), and were 0.76 J/m² too high on average, most of all on nitrides, SiC and diamond, and their differences were worse than predicting none (1.04 against 0.54 J/m²). The dipole is unchecked. Where two metals' barriers were calculated to differ by 0.65 eV or more, the measured difference was typically a third of that, so a ranking of metals is the calculation's, and may not hold in real contacts. The 25 electron barriers that were calculated at 0.6 eV or less, with 1.5 eV or more for holes, were 0.5 eV too low on average. About a fifth of the library was added after this comparison: most of its magnets, ordered alloys and semimetals, every crystal of over 24 atoms, and those with Pr, Nd or a noble gas. Eleven electron barriers with those metals, seven of them Cr's, were then 0.77 eV off, or 0.43 without Cr on BN, which was 2.2 eV too low. Three more were stopped unfinished.", "properties": {"electron barrier": {"bar": "missed, with an error in a change of substrate of 0.63 eV, against a bar of 0.40 and 1.31 for predicting no change", "least_change_taken_as_resolved": "0.65 eV"}, "hole barrier": {"bar": "missed, with an error in a change of substrate of 0.80 eV, against a bar of 0.40 and 1.71 for predicting no change", "least_change_taken_as_resolved": "0.8 eV"}}, "failed": {"a barrier's change between two metals on one substrate": "an error of 0.44 eV, against a bar of 0.40 and 0.38 for predicting no change", "work of separation": "an error in a change of 1.04 J/m², against a bar of 0.45 and 0.54 for predicting no change"}}, "known_limit": "Against measurements of liquid metals on crystals with a gap, this method's works of separation did worse than predicting no change. They are those of ideal, clean faces, and can be many times the measured ones, above all on diamond, SiC and nitrides. Our DFT code often warns that a k-mesh, which is shifted off Γ, lacks the crystal's symmetry. For 107 bulk crystals with that warning, the HSE06 gaps were within 0.1 eV of VASP's. Its effect on the slabs is untested.", "warnings": ["Nothing tests how far the two crystals would react in time, or whether this interface could be grown. Other faces, endings or oxygen contents can give very different values."], "caution": "Some of these results are doubtful; see the notes after them.", "substrate": {"formula": "Ga2O3", "space_group": "R-3c", "lattice_lengths_A": [4.985, 4.985, 13.421], "face": "(10-11)", "cells_in_the_ending": 1, "outer_planes_before_relaxing": "O, Ga at 0.4 Å, O at 0.8 Å, Ga at 1.2 Å", "on_the_relaxed_bare_face": "each element's outermost atom lies at a depth of 0.0 Å for O and 0.7 Å for Ga", "hse06_gap_eV": 4.63, "r2scan_rvv10_gap_without_spin_orbit_coupling_eV": 3.53, "spin_orbit_coupling_included": true, "bare_ionisation_energy_eV": 9.12, "bare_electron_affinity_eV": 4.48}, "film": {"formula": "ZrTe", "space_group": "P-6m2", "lattice_lengths_A": [3.785, 3.785, 3.873], "face": "(10-11)", "cells_in_the_ending": 1, "outer_planes_before_relaxing": "Zr, Te at 0.4 Å, Zr at 2.5 Å, Te at 2.9 Å", "on_the_relaxed_bare_face": "each element's outermost atom lies at a depth of 0.0 Å for Te and 0.2 Å for Zr", "note": "The lattice lengths are the unstrained crystal's, and the bare levels the strained film's.", "bare_work_function_eV": 3.25}, "fit": "5 cells of ZrTe(10-11) on 4 of Ga₂O₃(10-11), with [10-1-2] along [1-210], in 93.7 Å² and 230 atoms; the film is strained by −0.7% and −1.8% in the plane and +0.6% along its normal", "values": {"electron_barrier_eV": 0.35, "hole_barrier_eV": 4.29, "work_of_separation_J_per_m2": 2.55, "shortest_distance_across_A": 1.92, "interface_dipole_eV": -1.58}, "standard_errors": {"electron_barrier_eV": 0.2, "hole_barrier_eV": 0.2, "interface_dipole_eV": 0.2}, "definitions": {"electron_barrier_eV": "The substrate's conduction edge less the Fermi level.", "hole_barrier_eV": "The Fermi level less the substrate's valence edge.", "work_of_separation_J_per_m2": "The energy to part the interface into two relaxed slabs, with the film still strained.", "shortest_distance_across_A": "The shortest distance between an atom of the substrate and one of the film.", "interface_dipole_eV": "How far joining raises the film's levels against the substrate's, from where a common vacuum level puts them.", "standard_errors": "Rough allowances for tied endings, a field in a slab, charge in r²SCAN's bands or a semimetal's gap on the k-mesh. They aren't statistical, and leave out the method's own error."}, "search": ["the learned potential PET-MAD, with D3's dispersion, relaxed 32 placings, and has a work of separation of 2.62 J/m² for this one", "Ga₂O₃ ends, before relaxing and in one cell of its face, in O, Ga at 0.4 Å, O at 0.8 Å, Ga at 1.2 Å", "ZrTe ends, before relaxing and in one cell of its face, in Zr, Te at 0.4 Å, Zr at 2.5 Å, Te at 2.9 Å"], "other_endings": [], "bonding": "shortest distance across 1.92 Å (Zr–O, the film's atom first); contacts within 1.17 times their covalent radii and 0.7 Å of both atoms' shortest: Zr–O 9.6 per nm² at 1.92–2.35 Å, Zr–Ga 1.1 per nm² at 2.87 Å, Te–Ga 2.1 per nm² at 2.91–3.03 Å", "structure": {"cell_A": [[9.971, 0.0, 0.0], [-4.985, 9.399, 0.0], [0.0, 0.0, 44.8]], "symbols": "O Ga O Ga O O Ga O Ga O O Ga O Ga O O Ga O Ga O O Ga O Ga O O Ga O Ga O O Ga O Ga O O Ga O Ga O O Ga O Ga O O Ga O Ga O O Ga O Ga O O Ga O Ga O O Ga O Ga O O Ga O Ga O O Ga O Ga O O Ga O Ga O O Ga O Ga O O Ga O Ga O O Ga O Ga O O Ga O Ga O O Ga O Ga O O Ga O Ga O O Ga O Ga O O Ga O Ga O O Ga O Ga O O Ga O Ga O O Ga O Ga O O Ga O Ga O O Ga O Ga O O Ga O Ga O O Ga O Ga O O Ga O Ga O O Ga O Ga O O Ga O Ga O O Ga O Ga O O Ga O Ga O Te Zr Te Zr Te Zr Te Zr Te Zr Te Zr Te Zr Te Zr Te Zr Te Zr Te Zr Te Zr Te Zr Te Zr Te Zr Te Zr Te Zr Te Zr Te Zr Te Zr Te Zr Te Zr Te Zr Te Zr Te Zr", "substrate_atoms": 180, "positions_from_the_learned_potential_A": [[1.04, 4.53, 7.0], [2.55, 3.93, 7.74], [-1.2, 2.56, 7.85], [2.79, 0.97, 8.2], [0.96, 0.72, 8.49], [1.71, 3.15, 9.3], [0.03, 2.32, 9.4], [3.58, 0.95, 9.97], [2.49, 4.29, 10.55], [-0.74, 3.58, 10.74], [0.78, 1.32, 11.21], [2.5, 0.6, 11.56], [1.49, 3.94, 12.08], [0.0, 2.58, 12.46], [3.25, 1.84, 12.83], [-0.76, 4.33, 13.27], [2.49, 3.58, 13.65], [0.98, 2.24, 14.08], [2.49, 0.89, 14.51], [4.23, 0.15, 14.89], [3.25, 2.64, 15.33], [0.0, 1.89, 15.7], [1.51, 0.55, 16.14], [2.49, 3.9, 16.57], [0.76, 3.16, 16.94], [4.23, 0.95, 17.38], [2.49, 0.21, 17.76], [-1.51, 3.56, 18.19], [0.0, 2.22, 18.62], [1.74, 1.47, 19.0], [0.76, 3.96, 19.44], [2.5, 3.24, 19.81], [-0.97, 1.89, 20.27], [2.49, 0.55, 20.63], [-1.7, 4.45, 21.02], [1.73, 2.28, 21.56], [0.02, 1.51, 21.88], [3.46, 0.16, 22.3], [2.47, 3.51, 22.82], [-0.67, 2.76, 23.26], [0.69, 0.53, 23.52], [0.06, 4.52, 23.94], [1.57, 3.37, 24.59], [-0.22, 1.49, 24.97], [-2.55, 9.19, 25.54], [-1.45, 9.23, 7.0], [0.05, 8.63, 7.74], [-3.69, 7.26, 7.85], [0.3, 5.67, 8.2], [-1.53, 5.42, 8.49], [-0.79, 7.85, 9.3], [-2.47, 7.02, 9.4], [1.09, 5.65, 9.97], [-0.0, 8.99, 10.55], [-3.23, 8.27, 10.74], [-1.72, 6.02, 11.21], [0.01, 5.3, 11.56], [-1.01, 8.64, 12.08], [-2.49, 7.28, 12.46], [0.76, 6.54, 12.83], [-3.25, 9.03, 13.27], [0.0, 8.28, 13.65], [-1.51, 6.94, 14.08], [0.0, 5.59, 14.51], [1.74, 4.85, 14.89], [0.76, 7.34, 15.33], [-2.49, 6.59, 15.7], [-0.98, 5.25, 16.14], [0.0, 8.6, 16.57], [-1.74, 7.86, 16.94], [1.74, 5.65, 17.38], [0.0, 4.91, 17.76], [-4.01, 8.26, 18.19], [-2.49, 6.92, 18.62], [-0.76, 6.17, 19.0], [-1.74, 8.66, 19.44], [-0.01, 7.93, 19.78], [-3.48, 6.57, 20.24], [0.03, 5.24, 20.65], [-4.21, 9.16, 21.06], [-0.8, 6.93, 21.47], [-2.52, 6.19, 21.82], [1.02, 4.88, 22.37], [-0.04, 8.16, 22.67], [-3.36, 7.38, 23.14], [-1.64, 5.21, 23.48], [-2.63, 9.07, 23.7], [-1.08, 7.72, 24.23], [-2.56, 6.31, 24.75], [0.27, 5.25, 25.73], [6.02, 4.53, 7.0], [7.53, 3.93, 7.74], [3.79, 2.56, 7.85], [7.78, 0.97, 8.2], [5.95, 0.72, 8.49], [6.69, 3.15, 9.3], [5.01, 2.32, 9.4], [8.57, 0.95, 9.97], [7.47, 4.29, 10.55], [4.25, 3.58, 10.74], [5.76, 1.32, 11.21], [7.49, 0.6, 11.56], [6.47, 3.94, 12.08], [4.99, 2.58, 12.46], [8.23, 1.84, 12.83], [4.23, 4.33, 13.27], [7.48, 3.58, 13.65], [5.97, 2.24, 14.08], [7.48, 0.89, 14.51], [9.21, 0.15, 14.89], [8.23, 2.64, 15.33], [4.99, 1.89, 15.7], [6.5, 0.55, 16.14], [7.48, 3.9, 16.57], [5.74, 3.16, 16.94], [9.21, 0.95, 17.38], [7.48, 0.21, 17.76], [3.47, 3.56, 18.19], [4.99, 2.22, 18.62], [6.72, 1.47, 19.0], [5.74, 3.96, 19.44], [7.47, 3.21, 19.75], [4.01, 1.88, 20.29], [7.44, 0.54, 20.62], [3.25, 4.47, 21.11], [6.7, 2.23, 21.49], [4.96, 1.55, 21.95], [8.44, 0.21, 22.21], [7.66, 3.49, 22.58], [4.13, 2.72, 23.23], [5.68, 0.51, 23.72], [5.01, 4.32, 23.78], [6.63, 3.19, 24.04], [-0.54, 8.76, 25.74], [7.84, 1.05, 25.02], [3.53, 9.23, 7.0], [5.04, 8.63, 7.74], [1.29, 7.26, 7.85], [5.28, 5.67, 8.2], [3.45, 5.42, 8.49], [4.2, 7.85, 9.3], [2.52, 7.02, 9.4], [6.07, 5.65, 9.97], [4.98, 8.99, 10.55], [1.75, 8.27, 10.74], [3.27, 6.02, 11.21], [4.99, 5.3, 11.56], [3.98, 8.64, 12.08], [2.49, 7.28, 12.46], [5.74, 6.54, 12.83], [1.74, 9.03, 13.27], [4.99, 8.28, 13.65], [3.47, 6.94, 14.08], [4.99, 5.59, 14.51], [6.72, 4.85, 14.89], [5.74, 7.34, 15.33], [2.49, 6.59, 15.7], [4.01, 5.25, 16.14], [4.99, 8.6, 16.57], [3.25, 7.86, 16.94], [6.72, 5.65, 17.38], [4.99, 4.91, 17.76], [0.98, 8.26, 18.19], [2.49, 6.92, 18.62], [4.23, 6.17, 19.0], [3.25, 8.66, 19.44], [4.98, 7.93, 19.78], [1.51, 6.57, 20.28], [4.96, 5.23, 20.64], [0.72, 9.17, 21.1], [4.19, 6.96, 21.47], [2.5, 6.2, 21.89], [5.97, 4.9, 22.26], [4.91, 8.19, 22.69], [1.67, 7.45, 23.14], [3.38, 5.29, 23.64], [2.49, 9.14, 23.72], [3.95, 8.0, 24.31], [2.77, 6.63, 24.9], [5.14, 3.92, 25.72], [-0.21, 3.34, 37.8], [7.71, 1.46, 37.04], [6.76, 3.34, 35.11], [-0.38, 3.34, 34.8], [8.86, 1.46, 32.63], [6.72, 3.34, 32.21], [6.02, 1.46, 30.08], [8.81, 1.44, 29.67], [8.14, 3.27, 27.46], [6.05, 1.92, 25.34], [-0.21, 7.1, 37.8], [-2.27, 5.22, 37.04], [-3.21, 7.1, 35.11], [-0.38, 7.1, 34.8], [-1.11, 5.21, 32.63], [-3.25, 7.09, 32.21], [5.98, 5.21, 30.06], [-1.15, 5.13, 29.69], [-1.82, 7.11, 27.76], [5.99, 5.23, 27.01], [4.77, 5.22, 37.8], [2.72, 3.34, 37.04], [1.78, 5.22, 35.11], [4.61, 5.22, 34.8], [3.88, 3.34, 32.63], [1.73, 5.21, 32.21], [1.01, 3.31, 30.03], [3.83, 3.33, 29.81], [3.22, 5.17, 27.7], [1.02, 3.4, 26.62], [4.77, 1.46, 37.8], [-2.27, 8.98, 37.04], [1.78, 1.46, 35.11], [4.61, 1.46, 34.8], [-1.11, 8.97, 32.63], [1.73, 1.46, 32.21], [-4.0, 9.0, 30.1], [-1.19, 9.07, 29.76], [3.44, 1.66, 27.53], [-3.86, 9.23, 27.13], [4.77, 8.98, 37.8], [2.72, 7.1, 37.04], [1.78, 8.98, 35.11], [4.61, 8.98, 34.8], [3.88, 7.09, 32.63], [1.73, 8.97, 32.21], [0.96, 7.1, 30.05], [3.83, 7.11, 29.72], [3.21, 8.89, 27.56], [0.98, 6.77, 27.03]], "relaxed_positions_A": [[1.04, 4.53, 7.0], [2.55, 3.93, 7.74], [-1.2, 2.56, 7.85], [2.79, 0.97, 8.2], [0.96, 0.72, 8.49], [1.71, 3.15, 9.3], [0.03, 2.32, 9.4], [3.58, 0.95, 9.97], [2.49, 4.29, 10.55], [-0.74, 3.58, 10.74], [0.78, 1.32, 11.21], [2.5, 0.6, 11.56], [1.49, 3.94, 12.08], [0.0, 2.58, 12.46], [3.25, 1.84, 12.83], [-0.76, 4.33, 13.27], [2.49, 3.58, 13.65], [0.98, 2.24, 14.08], [2.49, 0.89, 14.51], [4.23, 0.15, 14.89], [3.25, 2.64, 15.33], [0.0, 1.89, 15.7], [1.51, 0.55, 16.14], [2.49, 3.9, 16.57], [0.76, 3.16, 16.94], [4.23, 0.95, 17.38], [2.49, 0.21, 17.76], [-1.51, 3.56, 18.19], [0.0, 2.22, 18.62], [1.74, 1.47, 19.0], [0.76, 3.96, 19.44], [2.51, 3.24, 19.85], [-0.97, 1.89, 20.25], [2.5, 0.55, 20.65], [-1.71, 4.46, 21.01], [1.73, 2.29, 21.54], [0.01, 1.51, 21.88], [3.44, 0.17, 22.29], [2.43, 3.49, 22.89], [-0.68, 2.75, 23.22], [0.69, 0.53, 23.51], [0.07, 4.5, 23.97], [1.52, 3.36, 24.59], [-0.22, 1.51, 24.97], [-2.61, 9.18, 25.56], [-1.45, 9.23, 7.0], [0.05, 8.63, 7.74], [-3.69, 7.26, 7.85], [0.3, 5.67, 8.2], [-1.53, 5.42, 8.49], [-0.79, 7.85, 9.3], [-2.47, 7.02, 9.4], [1.09, 5.65, 9.97], [-0.0, 8.99, 10.55], [-3.23, 8.27, 10.74], [-1.72, 6.02, 11.21], [0.01, 5.3, 11.56], [-1.01, 8.64, 12.08], [-2.49, 7.28, 12.46], [0.76, 6.54, 12.83], [-3.25, 9.03, 13.27], [0.0, 8.28, 13.65], [-1.51, 6.94, 14.08], [0.0, 5.59, 14.51], [1.74, 4.85, 14.89], [0.76, 7.34, 15.33], [-2.49, 6.59, 15.7], [-0.98, 5.25, 16.14], [0.0, 8.6, 16.57], [-1.74, 7.86, 16.94], [1.74, 5.65, 17.38], [0.0, 4.91, 17.76], [-4.01, 8.26, 18.19], [-2.49, 6.92, 18.62], [-0.76, 6.17, 19.0], [-1.74, 8.66, 19.44], [-0.01, 7.92, 19.81], [-3.47, 6.57, 20.23], [0.03, 5.23, 20.68], [-4.21, 9.17, 21.04], [-0.78, 6.94, 21.47], [-2.51, 6.2, 21.84], [1.02, 4.88, 22.35], [-0.02, 8.18, 22.71], [-3.35, 7.4, 23.12], [-1.63, 5.21, 23.47], [-2.62, 9.08, 23.73], [-1.07, 7.75, 24.24], [-2.5, 6.31, 24.78], [0.24, 5.24, 25.73], [6.02, 4.53, 7.0], [7.53, 3.93, 7.74], [3.79, 2.56, 7.85], [7.78, 0.97, 8.2], [5.95, 0.72, 8.49], [6.69, 3.15, 9.3], [5.01, 2.32, 9.4], [8.57, 0.95, 9.97], [7.47, 4.29, 10.55], [4.25, 3.58, 10.74], [5.76, 1.32, 11.21], [7.49, 0.6, 11.56], [6.47, 3.94, 12.08], [4.99, 2.58, 12.46], [8.23, 1.84, 12.83], [4.23, 4.33, 13.27], [7.48, 3.58, 13.65], [5.97, 2.24, 14.08], [7.48, 0.89, 14.51], [9.21, 0.15, 14.89], [8.23, 2.64, 15.33], [4.99, 1.89, 15.7], [6.5, 0.55, 16.14], [7.48, 3.9, 16.57], [5.74, 3.16, 16.94], [9.21, 0.95, 17.38], [7.48, 0.21, 17.76], [3.47, 3.56, 18.19], [4.99, 2.22, 18.62], [6.72, 1.47, 19.0], [5.74, 3.96, 19.44], [7.47, 3.21, 19.78], [4.01, 1.88, 20.28], [7.43, 0.54, 20.64], [3.25, 4.49, 21.07], [6.71, 2.25, 21.46], [4.97, 1.54, 21.99], [8.45, 0.2, 22.2], [7.66, 3.49, 22.6], [4.12, 2.75, 23.19], [5.69, 0.51, 23.64], [5.01, 4.32, 23.8], [6.59, 3.16, 24.01], [-0.54, 8.81, 25.79], [7.84, 1.09, 25.01], [3.53, 9.23, 7.0], [5.04, 8.63, 7.74], [1.29, 7.26, 7.85], [5.28, 5.67, 8.2], [3.45, 5.42, 8.49], [4.2, 7.85, 9.3], [2.52, 7.02, 9.4], [6.07, 5.65, 9.97], [4.98, 8.99, 10.55], [1.75, 8.27, 10.74], [3.27, 6.02, 11.21], [4.99, 5.3, 11.56], [3.98, 8.64, 12.08], [2.49, 7.28, 12.46], [5.74, 6.54, 12.83], [1.74, 9.03, 13.27], [4.99, 8.28, 13.65], [3.47, 6.94, 14.08], [4.99, 5.59, 14.51], [6.72, 4.85, 14.89], [5.74, 7.34, 15.33], [2.49, 6.59, 15.7], [4.01, 5.25, 16.14], [4.99, 8.6, 16.57], [3.25, 7.86, 16.94], [6.72, 5.65, 17.38], [4.99, 4.91, 17.76], [0.98, 8.26, 18.19], [2.49, 6.92, 18.62], [4.23, 6.17, 19.0], [3.25, 8.66, 19.44], [4.99, 7.93, 19.81], [1.51, 6.56, 20.26], [4.97, 5.23, 20.66], [0.73, 9.17, 21.07], [4.2, 6.98, 21.46], [2.51, 6.18, 21.89], [5.97, 4.91, 22.25], [4.92, 8.19, 22.72], [1.7, 7.46, 23.11], [3.37, 5.3, 23.6], [2.49, 9.17, 23.73], [3.94, 8.0, 24.31], [2.75, 6.63, 24.86], [5.14, 3.97, 25.69], [-0.16, 3.37, 37.8], [7.76, 1.49, 37.04], [6.81, 3.37, 35.11], [-0.33, 3.37, 34.79], [8.91, 1.49, 32.62], [6.77, 3.37, 32.2], [6.08, 1.49, 30.1], [8.86, 1.47, 29.65], [8.13, 3.28, 27.47], [6.07, 1.98, 25.44], [-0.16, 7.13, 37.8], [-2.21, 5.25, 37.04], [-3.16, 7.13, 35.11], [-0.33, 7.13, 34.79], [-1.06, 5.25, 32.62], [-3.2, 7.13, 32.2], [6.03, 5.24, 30.08], [-1.1, 5.17, 29.68], [-1.83, 7.12, 27.78], [5.98, 5.26, 27.04], [4.82, 5.25, 37.8], [2.77, 3.37, 37.04], [1.83, 5.25, 35.11], [4.66, 5.25, 34.79], [3.93, 3.37, 32.62], [1.78, 5.25, 32.2], [1.06, 3.34, 30.03], [3.89, 3.35, 29.8], [3.24, 5.19, 27.73], [1.02, 3.38, 26.76], [4.82, 1.49, 37.8], [-2.21, 9.01, 37.04], [1.83, 1.49, 35.11], [4.66, 1.49, 34.79], [-1.06, 9.01, 32.62], [1.78, 1.49, 32.2], [-3.94, 9.03, 30.1], [-1.13, 9.1, 29.75], [3.43, 1.68, 27.52], [-3.9, 9.22, 27.14], [4.82, 9.01, 37.8], [2.77, 7.13, 37.04], [1.83, 9.01, 35.11], [4.66, 9.01, 34.79], [3.93, 7.13, 32.62], [1.78, 9.01, 32.2], [1.02, 7.13, 30.05], [3.88, 7.15, 29.71], [3.2, 8.93, 27.57], [0.96, 6.69, 26.97]], "largest_force_eV_per_A": 0.025}, "notes_on_the_results": {"warnings": ["The Fermi level has reached r²SCAN's own conduction band, whose carriers hold it back, so the barriers are less sure. The edges are read just behind the relaxed atoms.", "The joined cell has rearranged, moving an atom of Ga in Ga₂O₃ by 2.7 Å and an atom of Zr in ZrTe by 1.8 Å, and another search could end elsewhere.", "The crystals have begun to react or mix, and the values include that. These atoms have lost at least half of their shortest bonds to their own crystal, and are bonded to the other: 2 O of Ga₂O₃ (from Ga to Zr), 1 Ga of Ga₂O₃ (from O to Zr) and 1 Zr of ZrTe (from Te to O)."]}, "run_times": ["structure search with the learned potential PET-MAD and D3 (230 atoms): 811 s on 16 vCPUs (Intel Xeon).", "r²SCAN+rVV10 potentials and edges of a bulk crystal in our DFT code (10 atoms): 5 s on 16 vCPUs (AMD EPYC).", "HSE06 band edges of a bulk crystal in our DFT code (10 atoms): 7 s on 16 vCPUs (AMD EPYC).", "r²SCAN+rVV10 relaxation of a slab in our DFT code, 3 runs (50 to 230 atoms): 69 to 2,233 s each on 16 vCPUs (Intel Xeon).", "r²SCAN+rVV10 single point of a slab in our DFT code (230 atoms): 266 s on 60 vCPUs (Intel Xeon).", "r²SCAN+rVV10 single point of a slab in our DFT code, 2 runs (50 to 180 atoms): 75 to 349 s each on 16 vCPUs (Intel Xeon)."]}